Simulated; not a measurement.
{"formula": "Ba5Ga2As", "space_group": "I4/mcm", "property": "orbital make-up of the electronic states", "method": {"name": "r²SCAN, with Löwdin's projections of the states", "program": "our DFT code", "known_error": "In our tests on 61 crystals, our DFT code and VASP agreed within 0.05 eV on a centre and 1 point on a share nine times in ten, but another choice of orbitals often changes a share by 10 to 60% of itself, and typically moves a centre by 0.1 eV, or by 0.3 for an early metal's d and 0.7 for a metal's p."}, "notes": ["Our DFT code projects the states on free atoms' orbitals, made orthogonal by Löwdin's method, and our own script averages over energy, so counts and shares are approximate.", "A shell's centre is the mean energy of the middle 80% of its filled states, over all its element's atoms, and its marks are the means around their 10% and 90% points. Its count includes its share of the bonds, so a formally empty shell has one too.", "Energies are from the Fermi level, and states are counted down to −17 eV. A shell may have gaps between its marks, so its centre is a mean and needn't be a level. Weight in a distant band can pull a mark far out, and the centre too.", "Densities of states are of both spins, and are converged to about 5%, except beside narrow peaks and in dips. Those at the Fermi level are averaged over about 0.1 eV, so beside a steep edge they take in its tail.", "The rest of the states lies in shells that aren't named, such as most elements' outer s, or in no orbital, as between the atoms. Most metals' empty p shells aren't projected on, so their neighbours' counts and shares take in part of that weight.", "The empty d shell of Ba is projected on for the shares, and not for the counts.", "The d shell of Ba is wide enough to take in part of the neighbours' states, so its weight at the Fermi level can be too high.", "These states are calculated without spin–orbit coupling, which would split Ba 5p."], "caution": "The crystal's structure or ground state is in some doubt; see the notes after the results.", "values": {"filled_shells": {"Ba 5p": {"electrons_per_atom": 6.0, "centre_eV": -14.41, "lower_mark_eV": -14.9, "upper_mark_eV": -14.0}, "Ga 4s": {"electrons_per_atom": 1.5, "centre_eV": -5.66, "lower_mark_eV": -6.9, "upper_mark_eV": -3.8}, "Ga 4p": {"electrons_per_atom": 3.1, "centre_eV": null, "lower_mark_eV": null, "upper_mark_eV": -0.3}, "As 4s": {"electrons_per_atom": 1.8, "centre_eV": -10.03, "lower_mark_eV": -10.1, "upper_mark_eV": -10.0}, "As 4p": {"electrons_per_atom": 4.9, "centre_eV": -2.09, "lower_mark_eV": -2.5, "upper_mark_eV": -1.3}}, "states_at_the_fermi_level_per_eV_per_atom": 0.45, "mean_states_per_eV_per_atom_in_ranges_from_the_fermi_level": {"−1.5 to 0 eV": 0.71, "−0.3 to 0 eV": 0.5, "0 to 0.3 eV": 0.71, "0 to 1.5 eV": 1.03}, "shares_at_the_fermi_level_percent": {"Ba 5d": 59, "Ga 4p": 28, "As 4p": 2, "Ga 4s": 1, "the rest": 10}, "states_at_the_fermi_level_per_eV_per_atom_of_its_element": {"Ba 5d": 0.43, "Ga 4s": 0.017, "Ga 4p": 0.51, "As 4s": 0.004, "As 4p": 0.054}}, "structure": {"cell": {"a": 8.746, "c": 16.024}, "sites": [["Ba", "4c", 0, 0, 0], ["Ba", "16l", 0.1805, 0.6805, 0.1473], ["Ga", "8h", 0.3978, 0.8978, 0], ["As", "4a", 0, 0, 0.25]], "relaxed_in": "r²SCAN", "starting_structure": "a guess, made by putting other elements into a known structure and scaling its cell"}, "ground_state": {"method": "r²SCAN", "program": "our DFT code", "energy_above_hull_meV_per_atom": 35, "magnetic_order": "ferromagnetic", "kind_of_order_is_decided_in_this_method": false}, "notes_on_the_results": {"notes": ["Part of Ga 4p lies far down, among the s bands, which pull its lower mark down to −5.6 eV, and can pull its centre too, which comes out at −1.18 eV, so neither is given as a value.", "Within 1.5 eV of the Fermi level the density of states, per eV and atom and averaged over about 0.1 eV, is highest (1.50) at +0.95 eV. Within 1.5 eV of the Fermi level it is lowest (0.41) at the lower end of that range.", "The remaining notes are on the crystal's structure and ground state.", "The magnetic order is undecided, since the lowest states are too close to rank with confidence. DFT often gives a metal weak moments that the real one lacks, so this one's may not be real."]}, "run_times": {"this_property": ["Our DFT code, r²SCAN single point with density of states, 4 runs (16 atoms, 5×5×5 k-mesh, 9×9×9 k-mesh for the density of states, spin-polarised): 78 s to 2.6 min each on 16 vCPUs, summing to 8.5 min.", "Of these, the runs added for the analysis of the shells (methods run: r²SCAN) used 60 vCPU-minutes.", "Of these, the runs added for the analysis of the Fermi level (methods run: r²SCAN) used 77 vCPU-minutes.", "A calculation may also rest on runs that weren't added for it."]}}